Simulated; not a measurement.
{"series": "Ordered monolayers: R = 1H,1H,2H,2H-perfluorohexyl; bare AlN(10-10); 2.16 molecules per nm²", "what_changes": "the head", "about": "These values are gathered from the members' own records, and the series may have further members that aren't given here. A pair of members is compared in the methods that have both. The methods disagree on it if two put it in opposite orders, each by more than any stated margin, and it's otherwise too close to tell if one is within that margin. Signs are counted likewise. A percentage is null where the mean size is within the margin. Agreement between methods doesn't show that they're right.", "quantities": [{"quantity": "the energy of the equation, per molecule, in eV", "methods_and_checks": ["Plane-wave PAW DFT in VASP 6.6.1, at 0 K with no vibrations. rev-vdW-DF2 relaxed the structures, and r²SCAN+rVV10, optB88-vdW and BEEF-vdW are single points on those. These calculations missed our marks against measured monolayers, as their changes of work function are off by 69 to 87%, mostly too negative, and their energies are unchecked. A second, harder search of 55 random layers found a packing over 0.1 eV lower for 3 of them, by up to 0.3 eV (16%). It moved their changes of work function, which depend strongly on the packing, by about 0.14 eV (12%) on average, and by up to 1.6 eV."], "members": [{"member": "R–COOH → RCOO* + H*", "rev-vdW-DF2": -5.08, "r²SCAN+rVV10": -5.5, "optB88-vdW": -5.52, "BEEF-vdW": -4.85}, {"member": "R–PO(OH)₂ → RPO₃H* + H*", "note": "Protons moved as it relaxed. In each cell the molecules have given 2 to the face, where by the equation they give 1. The values are of the relaxed structure.", "rev-vdW-DF2": -7.0, "r²SCAN+rVV10": -7.53, "optB88-vdW": -7.42, "BEEF-vdW": -6.74}, {"member": "R–SH → RS* + H*", "rev-vdW-DF2": -3.54, "r²SCAN+rVV10": -3.77, "optB88-vdW": -3.84, "BEEF-vdW": -3.25}], "agreement": {"margin": 0.1, "all methods": {"on_each_member's_sign": {"agree": 3, "disagree": 0}, "on_each_pair's_order": {"agree": 3, "disagree": 0}}, "r²SCAN+rVV10 against rev-vdW-DF2": {"on_each_member's_sign": {"agree": 3, "disagree": 0}, "on_each_pair's_order": {"agree": 3, "disagree": 0}, "mean_difference": -0.393, "mean_absolute_difference_as_percent_of_the_mean_size": 7.6, "mean_absolute_difference_in_changes_between_members_as_percent_of_their_mean_size": 8.7}, "optB88-vdW against rev-vdW-DF2": {"on_each_member's_sign": {"agree": 3, "disagree": 0}, "on_each_pair's_order": {"agree": 3, "disagree": 0}, "mean_difference": -0.387, "mean_absolute_difference_as_percent_of_the_mean_size": 7.4, "mean_absolute_difference_in_changes_between_members_as_percent_of_their_mean_size": 4.0}, "BEEF-vdW against rev-vdW-DF2": {"on_each_member's_sign": {"agree": 3, "disagree": 0}, "on_each_pair's_order": {"agree": 3, "disagree": 0}, "mean_difference": 0.26, "mean_absolute_difference_as_percent_of_the_mean_size": 5.0, "mean_absolute_difference_in_changes_between_members_as_percent_of_their_mean_size": 1.7}}}, {"quantity": "the change of work function, in eV", "methods_and_checks": ["Plane-wave PAW DFT in VASP 6.6.1, at 0 K with no vibrations. rev-vdW-DF2 relaxed the structures, and r²SCAN+rVV10, optB88-vdW and BEEF-vdW are single points on those. These calculations missed our marks against measured monolayers, as their changes of work function are off by 69 to 87%, mostly too negative, and their energies are unchecked. A second, harder search of 55 random layers found a packing over 0.1 eV lower for 3 of them, by up to 0.3 eV (16%). It moved their changes of work function, which depend strongly on the packing, by about 0.14 eV (12%) on average, and by up to 1.6 eV."], "members": [{"member": "R–COOH → RCOO* + H*", "rev-vdW-DF2": -0.22, "r²SCAN+rVV10": -0.21, "optB88-vdW": -0.22, "BEEF-vdW": -0.16}, {"member": "R–PO(OH)₂ → RPO₃H* + H*", "note": "Protons moved as it relaxed. In each cell the molecules have given 2 to the face, where by the equation they give 1. The values are of the relaxed structure.", "rev-vdW-DF2": 1.27, "r²SCAN+rVV10": 1.36, "optB88-vdW": 1.29, "BEEF-vdW": 1.41}, {"member": "R–SH → RS* + H*", "rev-vdW-DF2": -0.2, "r²SCAN+rVV10": -0.16, "optB88-vdW": -0.2, "BEEF-vdW": -0.13}], "agreement": {"margin": 0.3, "all methods": {"on_each_member's_sign": {"agree": 1, "disagree": 0, "too_close_to_tell": 2}, "on_each_pair's_order": {"agree": 2, "disagree": 0, "too_close_to_tell": 1}}, "r²SCAN+rVV10 against rev-vdW-DF2": {"on_each_member's_sign": {"agree": 1, "disagree": 0, "too_close_to_tell": 2}, "on_each_pair's_order": {"agree": 2, "disagree": 0, "too_close_to_tell": 1}, "mean_difference": 0.0467, "mean_absolute_difference_as_percent_of_the_mean_size": 8.3, "mean_absolute_difference_in_changes_between_members_as_percent_of_their_mean_size": 5.4}, "optB88-vdW against rev-vdW-DF2": {"on_each_member's_sign": {"agree": 1, "disagree": 0, "too_close_to_tell": 2}, "on_each_pair's_order": {"agree": 2, "disagree": 0, "too_close_to_tell": 1}, "mean_difference": 0.00667, "mean_absolute_difference_as_percent_of_the_mean_size": 1.2, "mean_absolute_difference_in_changes_between_members_as_percent_of_their_mean_size": 1.3}, "BEEF-vdW against rev-vdW-DF2": {"on_each_member's_sign": {"agree": 1, "disagree": 0, "too_close_to_tell": 2}, "on_each_pair's_order": {"agree": 2, "disagree": 0, "too_close_to_tell": 1}, "mean_difference": 0.09, "mean_absolute_difference_as_percent_of_the_mean_size": 16.0, "mean_absolute_difference_in_changes_between_members_as_percent_of_their_mean_size": 5.4}}}]}